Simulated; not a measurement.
{"series": "On a body-centred cubic metal's (110) face with an adatom, a metal atom takes 5 CO", "what_changes": "the metal", "about": "These values are gathered from the members' own records, and the series may have further members that aren't given here. A pair of members is compared in the methods that have both. The methods disagree on it if two put it in opposite orders, each by more than any stated margin, and it's otherwise too close to tell if one is within that margin. Signs are counted likewise. A percentage is null where the mean size is within the margin. Agreement between methods doesn't show that they're right.", "quantities": [{"quantity": "the energy to take up the last ligand, in eV", "methods_and_checks": ["A model of a step in thermal atomic layer etching. Materials and reagents are varied systematically, so this pair needn't be a known or workable etch. Each value is the energy of its equation's right side less the left, so a large positive one is a very unfavourable step. What isn't in square brackets is a gas. Each gas is the one written molecule, though some would condense or form dimers, as those of Al and Ga do strongly. Plane-wave PAW DFT, with no zero-point terms. Learned potentials proposed the structures, r²SCAN+rVV10 converged them, and any other method is a single point on those. RPBE has no dispersion term, so can put a state that dispersion binds, as it does a large adsorbed molecule, far too high. This sort of step hasn't been checked against measurements on surfaces."], "members": [{"member": "Mo", "note": "[Mo with 4 CO] + CO → [Mo with 5 CO]. No carbonyl was checked against measurements, and these methods may all bind CO far too strongly. The hybrids bind two CO to gaseous CoCl₂, NiCl₂ and CuCl 24 to 59% more weakly than r²SCAN+rVV10 does. With 4 CO, a ligand lies over 0.3 Å nearer to a terrace atom than to the adatom, but still has a bond to both. The surface has reduced one CO or more, by their Bader charges. With 4 CO, a CO is bound side-on, by its O too. With 5 CO, a ligand lies over 0.3 Å nearer to a terrace atom than to the adatom, but still has a bond to both. With 5 CO, a CO is bound side-on, by its O too. By a learned potential, the surface with 5 CO on its Mo atom is metastable by about 0.3 eV.", "r²SCAN+rVV10": -1.56, "rev-vdW-DF2": -1.5, "RPBE": -1.14}, {"member": "W", "note": "[W with 4 CO] + CO → [W with 5 CO]. No carbonyl was checked against measurements, and these methods may all bind CO far too strongly. The hybrids bind two CO to gaseous CoCl₂, NiCl₂ and CuCl 24 to 59% more weakly than r²SCAN+rVV10 does. With 4 CO, a ligand lies over 0.3 Å nearer to a terrace atom than to the adatom, but still has a bond to both. The surface has reduced one CO or more, by their Bader charges. With 4 CO, a CO is bound side-on, by its O too. With 5 CO, a ligand lies over 0.3 Å nearer to a terrace atom than to the adatom, but still has a bond to both. With 5 CO, a CO is bound side-on, by its O too. By a learned potential, the surface with 5 CO on its W atom is metastable by about 0.6 eV.", "r²SCAN+rVV10": -1.7, "rev-vdW-DF2": -1.6, "RPBE": -1.25}], "agreement": {"margin": 0.03, "all methods but RPBE": {"on_each_member's_sign": {"agree": 2, "disagree": 0}, "on_each_pair's_order": {"agree": 1, "disagree": 0}}, "all methods": {"on_each_member's_sign": {"agree": 2, "disagree": 0}, "on_each_pair's_order": {"agree": 1, "disagree": 0}}, "rev-vdW-DF2 against r²SCAN+rVV10": {"on_each_member's_sign": {"agree": 2, "disagree": 0}, "on_each_pair's_order": {"agree": 1, "disagree": 0}, "mean_difference": 0.08, "mean_absolute_difference_as_percent_of_the_mean_size": 4.9, "mean_absolute_difference_in_changes_between_members_as_percent_of_their_mean_size": 28.6}, "RPBE against r²SCAN+rVV10": {"on_each_member's_sign": {"agree": 2, "disagree": 0}, "on_each_pair's_order": {"agree": 1, "disagree": 0}, "mean_difference": 0.435, "mean_absolute_difference_as_percent_of_the_mean_size": 26.7, "mean_absolute_difference_in_changes_between_members_as_percent_of_their_mean_size": 21.4}}}, {"quantity": "the energy for the atom to leave with its ligands, in eV", "methods_and_checks": ["A model of a step in thermal atomic layer etching. Materials and reagents are varied systematically, so this pair needn't be a known or workable etch. Each value is the energy of its equation's right side less the left, so a large positive one is a very unfavourable step. What isn't in square brackets is a gas. Each gas is the one written molecule, though some would condense or form dimers, as those of Al and Ga do strongly. Plane-wave PAW DFT, with no zero-point terms. Learned potentials proposed the structures, r²SCAN+rVV10 converged them, and any other method is a single point on those. RPBE has no dispersion term, so can put a state that dispersion binds, as it does a large adsorbed molecule, far too high. This sort of step hasn't been checked against measurements on surfaces."], "members": [{"member": "Mo", "note": "[Mo with 5 CO] → [flat surface] + Mo(CO)₅. No carbonyl was checked against measurements, and these methods may all bind CO far too strongly. The hybrids bind two CO to gaseous CoCl₂, NiCl₂ and CuCl 24 to 59% more weakly than r²SCAN+rVV10 does. With 5 CO, a ligand lies over 0.3 Å nearer to a terrace atom than to the adatom, but still has a bond to both. The surface has reduced one CO or more, by their Bader charges. With 5 CO, a CO is bound side-on, by its O too. By a learned potential, the surface with 5 CO on its Mo atom is metastable by about 0.3 eV.", "r²SCAN+rVV10": 7.18, "rev-vdW-DF2": 6.54, "RPBE": 3.89}, {"member": "W", "note": "[W with 5 CO] → [flat surface] + W(CO)₅. No carbonyl was checked against measurements, and these methods may all bind CO far too strongly. The hybrids bind two CO to gaseous CoCl₂, NiCl₂ and CuCl 24 to 59% more weakly than r²SCAN+rVV10 does. With 5 CO, a ligand lies over 0.3 Å nearer to a terrace atom than to the adatom, but still has a bond to both. The surface has reduced one CO or more, by their Bader charges. With 5 CO, a CO is bound side-on, by its O too. By a learned potential, the surface with 5 CO on its W atom is metastable by about 0.6 eV.", "r²SCAN+rVV10": 7.54, "rev-vdW-DF2": 6.92, "RPBE": 4.3}], "agreement": {"margin": 0.03, "all methods but RPBE": {"on_each_member's_sign": {"agree": 2, "disagree": 0}, "on_each_pair's_order": {"agree": 1, "disagree": 0}}, "all methods": {"on_each_member's_sign": {"agree": 2, "disagree": 0}, "on_each_pair's_order": {"agree": 1, "disagree": 0}}, "rev-vdW-DF2 against r²SCAN+rVV10": {"on_each_member's_sign": {"agree": 2, "disagree": 0}, "on_each_pair's_order": {"agree": 1, "disagree": 0}, "mean_difference": -0.63, "mean_absolute_difference_as_percent_of_the_mean_size": 8.6, "mean_absolute_difference_in_changes_between_members_as_percent_of_their_mean_size": 5.6}, "RPBE against r²SCAN+rVV10": {"on_each_member's_sign": {"agree": 2, "disagree": 0}, "on_each_pair's_order": {"agree": 1, "disagree": 0}, "mean_difference": -3.26, "mean_absolute_difference_as_percent_of_the_mean_size": 44.4, "mean_absolute_difference_in_changes_between_members_as_percent_of_their_mean_size": 13.9}}}, {"quantity": "the energy of the whole removal from this site, in eV", "methods_and_checks": ["A model of a step in thermal atomic layer etching. Materials and reagents are varied systematically, so this pair needn't be a known or workable etch. Each value is the energy of its equation's right side less the left, so a large positive one is a very unfavourable step. What isn't in square brackets is a gas. Each gas is the one written molecule, though some would condense or form dimers, as those of Al and Ga do strongly. Plane-wave PAW DFT, with no zero-point terms. Learned potentials proposed the structures, r²SCAN+rVV10 converged them, and any other method is a single point on those. RPBE has no dispersion term, so can put a state that dispersion binds, as it does a large adsorbed molecule, far too high. This sort of step hasn't been checked against measurements on surfaces."], "members": [{"member": "Mo", "note": "[surface] + 5 CO → [flat surface] + Mo(CO)₅. No carbonyl was checked against measurements, and these methods may all bind CO far too strongly. The hybrids bind two CO to gaseous CoCl₂, NiCl₂ and CuCl 24 to 59% more weakly than r²SCAN+rVV10 does.", "r²SCAN+rVV10": -4.35, "rev-vdW-DF2": -4.15, "RPBE": -3.82}, {"member": "W", "note": "[surface] + 5 CO → [flat surface] + W(CO)₅. No carbonyl was checked against measurements, and these methods may all bind CO far too strongly. The hybrids bind two CO to gaseous CoCl₂, NiCl₂ and CuCl 24 to 59% more weakly than r²SCAN+rVV10 does.", "r²SCAN+rVV10": -4.13, "rev-vdW-DF2": -3.87, "RPBE": -3.57}], "agreement": {"margin": 0.03, "all methods but RPBE": {"on_each_member's_sign": {"agree": 2, "disagree": 0}, "on_each_pair's_order": {"agree": 1, "disagree": 0}}, "all methods": {"on_each_member's_sign": {"agree": 2, "disagree": 0}, "on_each_pair's_order": {"agree": 1, "disagree": 0}}, "rev-vdW-DF2 against r²SCAN+rVV10": {"on_each_member's_sign": {"agree": 2, "disagree": 0}, "on_each_pair's_order": {"agree": 1, "disagree": 0}, "mean_difference": 0.23, "mean_absolute_difference_as_percent_of_the_mean_size": 5.4, "mean_absolute_difference_in_changes_between_members_as_percent_of_their_mean_size": 27.3}, "RPBE against r²SCAN+rVV10": {"on_each_member's_sign": {"agree": 2, "disagree": 0}, "on_each_pair's_order": {"agree": 1, "disagree": 0}, "mean_difference": 0.545, "mean_absolute_difference_as_percent_of_the_mean_size": 12.9, "mean_absolute_difference_in_changes_between_members_as_percent_of_their_mean_size": 13.6}}}, {"quantity": "the energy of the whole removal from the bulk crystal, in eV", "methods_and_checks": ["A model of a step in thermal atomic layer etching. Materials and reagents are varied systematically, so this pair needn't be a known or workable etch. Each value is the energy of its equation's right side less the left, so a large positive one is a very unfavourable step. What isn't in square brackets is a gas. Each gas is the one written molecule, though some would condense or form dimers, as those of Al and Ga do strongly. Plane-wave PAW DFT, with no zero-point terms. Learned potentials proposed the structures, r²SCAN+rVV10 converged them, and any other method is a single point on those. RPBE has no dispersion term, so can put a state that dispersion binds, as it does a large adsorbed molecule, far too high. This sort of step hasn't been checked against measurements on surfaces."], "members": [{"member": "Mo", "note": "[Mo's share of the crystal] + 5 CO → Mo(CO)₅. No carbonyl was checked against measurements, and these methods may all bind CO far too strongly. The hybrids bind two CO to gaseous CoCl₂, NiCl₂ and CuCl 24 to 59% more weakly than r²SCAN+rVV10 does.", "r²SCAN+rVV10": -3.41, "rev-vdW-DF2": -3.27, "RPBE": -3.05}, {"member": "W", "note": "[W's share of the crystal] + 5 CO → W(CO)₅. No carbonyl was checked against measurements, and these methods may all bind CO far too strongly. The hybrids bind two CO to gaseous CoCl₂, NiCl₂ and CuCl 24 to 59% more weakly than r²SCAN+rVV10 does.", "r²SCAN+rVV10": -2.94, "rev-vdW-DF2": -2.89, "RPBE": -2.63}], "agreement": {"margin": 0.03, "all methods but RPBE": {"on_each_member's_sign": {"agree": 2, "disagree": 0}, "on_each_pair's_order": {"agree": 1, "disagree": 0}}, "all methods": {"on_each_member's_sign": {"agree": 2, "disagree": 0}, "on_each_pair's_order": {"agree": 1, "disagree": 0}}, "rev-vdW-DF2 against r²SCAN+rVV10": {"on_each_member's_sign": {"agree": 2, "disagree": 0}, "on_each_pair's_order": {"agree": 1, "disagree": 0}, "mean_difference": 0.095, "mean_absolute_difference_as_percent_of_the_mean_size": 3.0, "mean_absolute_difference_in_changes_between_members_as_percent_of_their_mean_size": 19.1}, "RPBE against r²SCAN+rVV10": {"on_each_member's_sign": {"agree": 2, "disagree": 0}, "on_each_pair's_order": {"agree": 1, "disagree": 0}, "mean_difference": 0.335, "mean_absolute_difference_as_percent_of_the_mean_size": 10.6, "mean_absolute_difference_in_changes_between_members_as_percent_of_their_mean_size": 10.6}}}]}